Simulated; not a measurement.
{"series": "Adsorption of oxidants on bare amorphous HfO₂", "what_changes": "the oxidant", "about": "These values are gathered from the members' own records, and the series may have further members that aren't given here. A pair of members is compared in the methods that have both. The methods disagree on it if two put it in opposite orders, each by more than any stated margin, and it's otherwise too close to tell if one is within that margin. Signs are counted likewise. A percentage is null where the mean size is within the margin. Agreement between methods doesn't show that they're right.", "quantities": [{"quantity": "adsorption energy, in eV", "methods_and_checks": ["Plane-wave PAW DFT, with one adsorbate in a periodic slab's cell. A learned potential proposed the poses, r²SCAN+rVV10 relaxed the best, and the other functionals took its lowest structure, which they relaxed again on metals and left as it was elsewhere, so another form may be lower in them. Each value is for the lowest structure found in which the adsorbate stays whole, counted from the clean slab and the free adsorbate, and is negative for binding. A member that reacted in every start, or in effect in its lowest structure, is missing. Reactions weren't searched for and no barrier was calculated, so a member with no remark on a lower product may be only metastable too. Members can also differ in their cell, as each one's coverage shows, and unlike surfaces in their slab's thickness and in how fully they're ended."], "members": [{"member": "H2O", "note": "0.8 per nm²; O bonded to the surface's Hf at 2.19 Å, hydrogen-bonded; the search also met a lower product of a reaction, at -1.89 eV in r²SCAN+rVV10; its class is unchecked against measurements", "r²SCAN+rVV10": -1.79, "rev-vdW-DF2": -1.58, "RPBE-D3": -1.4, "HSE06-D3": -1.7, "ωB97M-V": -1.73}, {"member": "O2", "note": "0.8 per nm²; O bonded to the surface's Hf at 2.46 Å; its class is unchecked against measurements", "r²SCAN+rVV10": -0.39, "rev-vdW-DF2": -0.29, "RPBE-D3": -0.13, "HSE06-D3": -0.26, "ωB97M-V": -0.33}, {"member": "O3", "note": "0.8 per nm²; O bonded to the surface's Hf at 2.03 Å; its class is unchecked against measurements", "r²SCAN+rVV10": -1.51, "rev-vdW-DF2": -1.28, "RPBE-D3": -0.85, "HSE06-D3": -1.23, "ωB97M-V": -1.27}], "agreement": {"margin": 0.05, "all methods": {"on_each_member's_sign": {"agree": 3, "disagree": 0}, "on_each_pair's_order": {"agree": 3, "disagree": 0}}, "rev-vdW-DF2 against r²SCAN+rVV10": {"on_each_member's_sign": {"agree": 3, "disagree": 0}, "on_each_pair's_order": {"agree": 3, "disagree": 0}, "mean_difference": 0.18, "mean_absolute_difference_as_percent_of_the_mean_size": 14.6, "mean_absolute_difference_in_changes_between_members_as_percent_of_their_mean_size": 9.3}, "RPBE-D3 against r²SCAN+rVV10": {"on_each_member's_sign": {"agree": 3, "disagree": 0}, "on_each_pair's_order": {"agree": 3, "disagree": 0}, "mean_difference": 0.437, "mean_absolute_difference_as_percent_of_the_mean_size": 35.5, "mean_absolute_difference_in_changes_between_members_as_percent_of_their_mean_size": 28.6}, "HSE06-D3 against r²SCAN+rVV10": {"on_each_member's_sign": {"agree": 3, "disagree": 0}, "on_each_pair's_order": {"agree": 3, "disagree": 0}, "mean_difference": 0.167, "mean_absolute_difference_as_percent_of_the_mean_size": 13.6, "mean_absolute_difference_in_changes_between_members_as_percent_of_their_mean_size": 13.6}, "ωB97M-V against r²SCAN+rVV10": {"on_each_member's_sign": {"agree": 3, "disagree": 0}, "on_each_pair's_order": {"agree": 3, "disagree": 0}, "mean_difference": 0.12, "mean_absolute_difference_as_percent_of_the_mean_size": 9.8, "mean_absolute_difference_in_changes_between_members_as_percent_of_their_mean_size": 12.9}}}]}